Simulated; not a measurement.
{"material": "amorphous Si₇₃Al₂₇ oxynitride with 19% N", "family": "silicate, aluminate and oxynitride glasses", "design": {"Al": 27, "Mg": 0, "Sr": 0, "La": 0, "Y": 0, "Sc": 0, "Ta": 0, "Ti": 0, "nitrogen": 19}, "nominal_atomic_percent": {"Si": 27.0, "Al": 9.99, "O": 51.03, "N": 11.97}, "method": "One small cell of this glass, which a learned potential quenched from the melt. r²SCAN in the DFT code relaxed the atoms without spin, in a cell whose volume the potential had set, and HSE06 was run on the result. A gap lies between a cell's highest filled and lowest empty levels at Γ, so tail and defect states count. The formation energy is from the elements' crystals and O₂ and N₂ molecules, with no correction. The quench is many orders of magnitude faster than any real melt's, and the glass has no hydrogen or pores, so a deposited film may be denser or lighter. This composition may crystallise, unmix or lose nitrogen when it is really melted.", "check_against_measurements": "None of these values has been checked against measurements.", "atoms_in_the_cell": {"Al": 8, "N": 10, "O": 41, "Si": 22}, "shows_crystalline_order": false, "formation_energy_ev_per_atom": -2.539, "r2scan_gap_ev": 3.581, "hse06_gap_ev": 4.532, "relaxation": {"converged": true, "steps": 5, "energy_change_ev": -0.1, "largest_force_left_ev_per_angstrom": 0.05}, "structure_from_the_learned_potential": {"cubic_cell_side_angstrom": 10.223, "positions_angstrom": {"Al": [[2.785, 2.351, 4.83], [2.735, 8.435, 0.626], [7.049, 6.463, 2.546], [5.951, 1.494, 0.192], [3.473, 8.288, 8.324], [0.581, 2.875, 2.628], [3.73, 1.185, 7.804], [3.334, 1.134, 2.265]], "N": [[7.724, 4.583, 2.118], [0.981, 2.712, 5.6], [7.71, 2.203, 0.21], [6.465, 8.457, 5.928], [1.958, 8.747, 9.218], [2.933, 6.487, 4.113], [3.377, 7.131, 6.876], [6.575, 3.459, 7.303], [5.86, 4.112, 0.06], [4.982, 5.163, 5.602]], "O": [[1.172, 4.714, 2.423], [1.424, 8.465, 5.309], [2.432, 4.606, 6.799], [7.532, 6.006, 6.385], [4.34, 7.976, 9.951], [8.46, 4.793, 9.659], [4.549, 2.238, 1.318], [4.942, 2.091, 8.876], [6.632, 7.425, 1.107], [2.149, 6.863, 1.198], [4.253, 1.438, 3.767], [7.952, 7.087, 3.947], [9.162, 8.175, 6.044], [4.544, 9.694, 7.688], [9.31, 2.708, 3.723], [4.5, 4.905, 8.223], [7.275, 4.048, 4.729], [3.03, 9.813, 1.629], [10.129, 4.783, 7.436], [9.979, 0.288, 4.887], [3.601, 1.894, 6.279], [6.809, 2.085, 3.047], [9.897, 2.765, 8.902], [2.248, 1.09, 8.687], [0.632, 5.232, 4.969], [3.963, 8.818, 4.825], [1.956, 1.921, 3.109], [5.918, 10.007, 0.418], [6.558, 8.351, 8.713], [3.151, 4.401, 0.739], [6.221, 1.422, 5.465], [3.003, 4.045, 4.14], [10.188, 2.385, 1.167], [5.486, 7.005, 3.657], [4.939, 4.815, 2.609], [6.046, 9.768, 3.568], [10.031, 0.346, 9.733], [6.954, 0.528, 7.648], [0.815, 5.019, 9.954], [8.614, 2.094, 6.243], [0.425, 9.922, 7.312]], "Si": [[6.598, 4.707, 6.05], [1.12, 10.139, 8.787], [5.93, 8.43, 0.039], [5.509, 8.516, 4.485], [4.613, 3.934, 1.241], [0.135, 9.253, 5.895], [3.8, 5.469, 6.868], [6.189, 9.302, 7.436], [1.853, 5.204, 3.924], [7.753, 3.403, 3.346], [9.388, 1.804, 10.132], [7.096, 1.889, 6.73], [1.833, 5.342, 0.914], [5.836, 1.127, 3.949], [9.819, 1.881, 5.217], [7.54, 3.94, 0.504], [5.479, 3.683, 8.627], [0.937, 4.264, 6.294], [4.442, 5.6, 4.011], [2.86, 7.73, 5.334], [7.835, 7.388, 5.543], [9.888, 4.372, 8.986]]}}, "structure_relaxed_by_dft": {"cubic_cell_side_angstrom": 10.223, "positions_angstrom": {"Al": [[2.792, 2.35, 4.825], [2.736, 8.427, 0.642], [7.073, 6.485, 2.526], [5.96, 1.487, 0.169], [3.456, 8.285, 8.346], [0.578, 2.867, 2.631], [3.691, 1.195, 7.801], [3.326, 1.108, 2.264]], "N": [[7.708, 4.581, 2.108], [0.991, 2.701, 5.631], [7.707, 2.215, 0.178], [6.458, 8.459, 5.913], [1.952, 8.742, 9.245], [2.937, 6.485, 4.137], [3.389, 7.145, 6.878], [6.569, 3.466, 7.289], [5.852, 4.12, 0.044], [4.989, 5.166, 5.584]], "O": [[1.169, 4.708, 2.448], [1.429, 8.481, 5.336], [2.446, 4.61, 6.784], [7.533, 6.01, 6.364], [4.351, 7.956, 9.958], [8.47, 4.8, 9.663], [4.537, 2.24, 1.307], [4.93, 2.106, 8.867], [6.655, 7.442, 1.098], [2.166, 6.849, 1.235], [4.267, 1.442, 3.75], [7.953, 7.1, 3.94], [9.158, 8.176, 6.045], [4.519, 9.697, 7.689], [9.314, 2.706, 3.738], [4.511, 4.916, 8.197], [7.275, 4.041, 4.718], [3.05, 9.781, 1.657], [10.144, 4.79, 7.453], [9.981, 0.287, 4.904], [3.602, 1.894, 6.271], [6.823, 2.07, 3.031], [9.907, 2.761, 8.906], [2.217, 1.095, 8.684], [0.643, 5.241, 4.983], [3.96, 8.835, 4.818], [1.951, 1.906, 3.114], [5.918, 10.005, 0.395], [6.55, 8.346, 8.691], [3.14, 4.391, 0.746], [6.242, 1.417, 5.44], [3.007, 4.042, 4.146], [10.174, 2.413, 1.169], [5.485, 7.016, 3.632], [4.93, 4.8, 2.613], [6.044, 9.758, 3.554], [10.027, 0.342, 9.764], [6.931, 0.535, 7.651], [0.816, 5.011, 9.972], [8.622, 2.084, 6.276], [0.419, 9.929, 7.33]], "Si": [[6.604, 4.711, 6.032], [1.11, 10.129, 8.813], [5.938, 8.427, 0.02], [5.502, 8.523, 4.475], [4.606, 3.926, 1.234], [0.13, 9.257, 5.92], [3.8, 5.486, 6.846], [6.156, 9.304, 7.43], [1.867, 5.195, 3.941], [7.755, 3.392, 3.332], [9.397, 1.798, 10.126], [7.09, 1.881, 6.724], [1.83, 5.338, 0.939], [5.844, 1.116, 3.932], [9.829, 1.873, 5.246], [7.533, 3.941, 0.484], [5.469, 3.681, 8.611], [0.942, 4.267, 6.305], [4.452, 5.613, 3.997], [2.86, 7.749, 5.343], [7.839, 7.4, 5.535], [9.895, 4.366, 8.998]]}}, "run_times": ["a learned potential's quench at 7 K/ps in LAMMPS, 4 melts to a run, 4 runs (400 atoms): 3,718 to 4,152 s each on 4 vCPUs (Intel Xeon).", "a learned potential's quench of 6 small cells in LAMMPS (81 atoms): 399 s on 4 vCPUs (AMD EPYC).", "r²SCAN relaxation, 6 runs (79 to 81 atoms): 15 to 29 s each on 16 vCPUs (AMD EPYC, Intel Xeon).", "r²SCAN single point, 6 runs (79 to 81 atoms): 5 to 9 s each on 16 vCPUs (AMD EPYC, Intel Xeon).", "HSE06 single point, 6 runs (79 to 81 atoms): 12 to 14 s each on 16 vCPUs (AMD EPYC)."]}